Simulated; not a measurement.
{"formula": "Rb3GdSi2O7", "space_group": "P6_3/mmc", "property": "band gap", "method": {"name": "HSE06, without phonons or spin–orbit coupling", "program": "dft", "known_error": "In our tests on crystals other than halides to which it gave 4 to 6 eV, HSE06 missed 14 measured band gaps by 0.4 eV on average, nearly always too narrow, and 28 edges of absorption by as much, either way."}, "notes": ["HSE06 with spin–orbit coupling isn't set up here for magnets.", "The remaining notes are on the crystal's structure and ground state.", "r²SCAN can choose the wrong magnetic order, or give one to a crystal that really has none."], "caution": "The crystal's structure or ground state is in some doubt; see the notes after the results.", "structure": {"cell": {"a": 5.908, "c": 14.205}, "sites": [["Rb", "2b", 0, 0, 0.25], ["Rb", "4f", "1/3", "2/3", 0.596], ["Gd", "2a", 0, 0, 0], ["Si", "4f", "1/3", "2/3", 0.1327], ["O", "2c", "1/3", "2/3", 0.25], ["O", "12k", 0.1826, 0.3652, 0.0962]], "relaxed_in": "r²SCAN", "starting_structure": "a guess, made by putting other elements into another crystal's structure, and relaxing or resizing it with learned potentials"}, "values": {"band_gap_eV": 5.27, "gap_type": "direct", "valence_top_at": "Γ", "conduction_bottom_at": "Γ", "least_direct_gap_eV": 5.27, "band_gap_with_spin_orbit_eV": null}, "ground_state": {"method": "r²SCAN", "program": "dft", "energy_above_hull_meV_per_atom": 0, "band_gap_eV": 4.27, "magnetic_order": "ferromagnetic", "kind_of_order_is_decided_in_this_method": false}, "notes_on_the_results": {"notes": ["Both edges belong to the majority spin.", "The remaining notes are on the crystal's structure and ground state.", "The magnetic order is undecided, since the lowest states are too close to rank with confidence."]}, "run_times": {"this_property": ["HSE06 single point with band energies (26 atoms, 32 k-points, bands at 2 k-points, spin-polarised): 2.7 min on 16 vCPUs (Intel Xeon)."]}}